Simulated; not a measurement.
{"property": "segregation of a dopant, solute or vacancy to a planar fault", "host": "Ir", "host_structure": "fcc", "fault": "top of the slip by 1/6[1 1 -2] on (1 1 1)", "guest": "Ge on a site of Ir", "series": ["Guests on sites of Ir at the top of the slip by 1/6[1 1 -2] on (1 1 1) in fcc Ir"], "definition": "A segregation energy is that of the cell with the guest at a site, less that with it at the reference, 10.0 Å from the fault's middle. A negative one means that the fault binds the guest. The crystal has slipped by 0.58 of the vector, where its energy is highest, so a negative one lowers the barrier to slip.", "method": "r²SCAN, with plane waves and PAW, in a fixed periodic cell of 120 sites, in which the faults lie 22 Å apart and the guest 9.4 Å from its images. The learned potential PET-MAD, which knows no charge, relaxed 15 starts, with the guest or its neighbours pushed off each site. r²SCAN relaxed every atom, from each ideal site, keeping each start's symmetry, with each atomic plane's centre held sideways. The plane waves faded out smoothly about a cutoff of 570 eV, with Gaussian smearing of 0.2 eV, and energies are taken to zero width. It was relaxed on 4×4×1 k-points, and its energy is on 7×7×2. The DFT code's search for lower electronic states ran on each final structure, on the coarser mesh, and included magnetic ones. PBEsol and RPBE repeated the main sites as single points on r²SCAN's structures, at 330 and 330 eV. The structures were scaled by 0.996 for PBEsol and 1.011 for RPBE, which brings the pure host to that functional's own volume. There is no spin–orbit coupling, and no vibration or temperature. Neighbours are listed out to 3.32 Å, or to 1.22 times the nearest one's distance if that is more.", "known_errors": "These segregation energies haven't been checked against measurements. Wider or longer cells, or denser k-meshes, moved the energies of ten substitutional solutes in nonmagnetic elemental metals by 0.005 eV (5%) on average, and at most by 0.02. Larger cells weren't tried in compounds. A search with three times the starts and no symmetry changed one of 13 cases drawn at random, none of them an interstitial, by over 0.01 eV. That was Ni in TiN, by 0.06, which can leave its site in several directions. A metal's expansion is an estimate, corrected by the finer mesh's stress and a guessed stiffness, and can differ by 0.05 Å from its relaxed structure's.", "segregation_energy_on_the_site_nearest_the_fault's_middle_eV": {"r2SCAN": -0.254, "PBEsol": -0.274, "RPBE": -0.256}, "agreement": "The methods agree on the sign. They span 0.02, or 8% of their mean size.", "sites": [{"height_ang": -1.16, "segregation_energy_eV": {"r2SCAN": -0.254, "PBEsol": -0.274, "RPBE": -0.256}, "r2SCAN": {"without_the_guest": {"neighbours_ang": "2 Ir at 2.695, 3 Ir at 2.707, 6 Ir at 2.719, 1 Ir at 3.220", "bader_charge_e": -0.02}, "neighbours_ang": "1 Ir at 2.649, 1 Ir at 2.654, 2 Ir at 2.692, 2 Ir at 2.712, 2 Ir at 2.720, 2 Ir at 2.756, 1 Ir at 2.767, 1 Ir at 3.218", "move_off_the_site_ang": 0.04, "bader_charge_e": 0.68, "segregation_on_the_coarser_mesh_eV": -0.242}}, {"height_ang": -3.37, "segregation_energy_eV": {"r2SCAN": -0.105, "PBEsol": -0.092, "RPBE": -0.089}, "r2SCAN": {"without_the_guest": {"neighbours_ang": "3 Ir at 2.707, 9 Ir at 2.718", "bader_charge_e": 0.02}, "neighbours_ang": "2 Ir at 2.674, 1 Ir at 2.693, 4 Ir at 2.715, 2 Ir at 2.720, 2 Ir at 2.750, 1 Ir at 2.755", "move_off_the_site_ang": 0.04, "bader_charge_e": 0.75, "segregation_on_the_coarser_mesh_eV": -0.094}}, {"height_ang": -5.58, "segregation_energy_eV": {"r2SCAN": 0.051}, "r2SCAN": {"without_the_guest": {"neighbours_ang": "12 Ir at 2.718", "bader_charge_e": 0.0}, "neighbours_ang": "2 Ir at 2.708, 2 Ir at 2.715, 6 Ir at 2.722, 2 Ir at 2.726", "move_off_the_site_ang": 0.01, "bader_charge_e": 0.72, "segregation_on_the_coarser_mesh_eV": 0.053}}, {"height_ang": -7.8, "segregation_energy_eV": {"r2SCAN": 0.01}, "r2SCAN": {"without_the_guest": {"neighbours_ang": "12 Ir at 2.719", "bader_charge_e": 0.0}, "neighbours_ang": "6 Ir at 2.716, 5 Ir at 2.725, 1 Ir at 2.729", "move_off_the_site_ang": 0.0, "bader_charge_e": 0.72, "segregation_on_the_coarser_mesh_eV": 0.015}}, {"height_ang": -10.02, "role": "the reference", "stands_at_eV": 0.0, "r2SCAN": {"without_the_guest": {"neighbours_ang": "12 Ir at 2.719", "bader_charge_e": 0.0}, "neighbours_ang": "6 Ir at 2.715, 6 Ir at 2.724", "move_off_the_site_ang": 0.0, "bader_charge_e": 0.72}}], "change_in_the_fault's_energy_for_each_percent_of_those_sites_mJ_per_m2": {"about": "It's an estimate for dilute guests spread at random, with no segregation. One part sums the energies on the 6 atomic planes of Ir nearest the fault, and is uncertain by about 1.5, from the reference alone. The other is from the fault's own stress, as each per cent changes the lattice by +0.005%, taken as alike along all axes.", "r2SCAN": -15.4, "its_parts": {"from_the_sites": -15.4, "from_the_lattice": 0.0}}, "relaxation_volume_at_the_reference_from_the_cell's_pressure_r2SCAN_ang3": 0.2, "clean_fault_r2SCAN": {"energy_mJ_per_m2": 730, "expansion_along_the_normal_ang": 0.07, "volume_for_each_site_ang3": 14.26}, "perfect_crystal_r2SCAN": {"space_group": "Fm-3m (225)", "unstrained_cell_to_which_the_indices_refer": {"a_ang": 3.845, "b_ang": 3.845, "c_ang": 3.845, "alpha": 90.0, "beta": 90.0, "gamma": 90.0}, "bulk_modulus_at_fixed_shape_and_sites_GPa": 377}, "structures_r2SCAN": {"about": "The atoms are those nearest the guest, in Å from it, with z along the fault's normal.", "cell_ang": [[8.157, -4.709, 0.0], [0.0, 9.419, 0.0], [-0.571, 1.24, 22.269]], "at_a_height_of_-1.16_ang": ["Ge 0.000 0.000 0.000", "Ir -0.581 1.241 2.267", "Ir 0.783 -1.124 2.273", "Ir 2.691 -0.007 -0.017", "Ir 1.337 2.337 -0.017", "Ir -1.359 -2.345 -0.032", "Ir -2.714 -0.001 -0.034", "Ir 1.339 -0.791 -2.229", "Ir -0.018 1.560 -2.230", "Ir 1.346 -2.402 -0.045", "Ir -1.410 2.369 -0.047", "Ir -1.381 -0.795 -2.262", "Ir -1.957 -1.128 2.293", "Ir 2.134 1.232 2.306", "Ir 2.696 1.557 -2.223", "Ir -0.014 -3.142 -2.233", "Ir -2.730 1.561 -2.234", "Ir -0.587 -3.481 2.293", "Ir -3.309 1.236 2.293", "Ir 3.494 -1.123 2.297", "Ir 0.773 3.592 2.295", "Ir -0.587 -0.337 4.482", "Ir 2.129 -3.476 2.291", "Ir -1.947 3.582 2.292", "Ir 4.053 -2.367 -0.030", "Ir -0.022 4.695 -0.030", "Ir 4.067 2.349 -0.026", "Ir 4.063 -0.794 -2.232", "Ir 1.345 0.777 -4.451", "Ir 2.708 -3.147 -2.239"], "at_the_reference": ["Ge 0.000 0.000 0.000", "Ir 1.357 2.351 0.000", "Ir -1.358 -2.350 0.000", "Ir 2.715 0.000 0.000", "Ir -2.715 0.000 0.000", "Ir 1.358 -2.352 0.002", "Ir -1.358 2.352 -0.001", "Ir 1.359 -0.784 -2.226", "Ir -1.360 0.785 2.226", "Ir -1.361 -0.786 -2.226", "Ir -0.001 -1.572 2.226", "Ir 0.000 1.572 -2.226", "Ir 1.362 0.787 2.227", "Ir 0.000 -3.134 -2.216", "Ir 2.715 1.567 -2.216", "Ir 2.714 -1.567 2.217", "Ir -2.715 1.567 -2.217", "Ir -0.001 3.135 2.216", "Ir -2.716 -1.567 2.216", "Ir -4.078 -2.354 0.000", "Ir 0.000 -4.709 0.000", "Ir 4.078 -2.354 0.000", "Ir 4.079 -0.788 -2.220", "Ir 1.359 0.784 -4.442", "Ir 2.723 3.139 2.219", "Ir -2.723 -3.138 -2.220", "Ir 0.000 -1.568 -4.443", "Ir 1.357 -3.928 2.219", "Ir 2.723 -3.139 -2.219", "Ir -4.080 0.790 2.218"]}, "run_times": ["r²SCAN relaxation of the perfect crystal, in the DFT code (1 atoms): 14 s on 8 vCPUs (AMD EPYC).", "r²SCAN single points of the perfect crystal, in the DFT code (10 atoms): 239 s on 8 vCPUs (AMD EPYC).", "r²SCAN relaxations and single points along a slip, in the DFT code, 2 runs (10 atoms): 245 to 1,993 s each on 16 vCPUs (AMD EPYC).", "a search of a guest's sites and forms on the learned potential PET-MAD (120 atoms): 43 s on 16 vCPUs (Intel Xeon).", "r²SCAN runs of the wide cell without a guest, in the DFT code, 2 runs (120 atoms): 1,071 to 1,418 s each on 16 vCPUs (AMD EPYC, Intel Xeon).", "r²SCAN relaxation and single point of a guest at one site, in the DFT code, 5 runs (120 atoms): 931 to 3,367 s each on 32 vCPUs (AMD EPYC, Intel Xeon).", "PBEsol search for the perfect crystal's volume, in the DFT code (1 atoms): 5 s on 8 vCPUs (AMD EPYC).", "PBEsol single points on r²SCAN's structures, in the DFT code, 3 runs (120 atoms): 1,020 to 2,027 s each on 16 vCPUs (AMD EPYC, Intel Xeon, Intel Xeon 6975P-C).", "RPBE search for the perfect crystal's volume, in the DFT code (1 atoms): 4 s on 8 vCPUs (AMD EPYC).", "RPBE single points on r²SCAN's structures, in the DFT code, 3 runs (120 atoms): 786 to 2,023 s each on 16 vCPUs (Intel Xeon, Intel Xeon 6975P-C, Intel Xeon Platinum 8488C)."]}